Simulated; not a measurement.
{"series": "Adsorption of the compounds MF6 on bare C54-TiSi₂(001)", "what_changes": "the central atom M", "about": "These values are gathered from the members' own records, and the series may have further members that aren't given here. A pair of members is compared in the methods that have both. The methods disagree on it if two put it in opposite orders, each by more than any stated margin, and it's otherwise too close to tell if one is within that margin. Signs are counted likewise. A percentage is null where the mean size is within the margin. Agreement between methods doesn't show that they're right.", "quantities": [{"quantity": "adsorption energy, in eV", "methods_and_checks": ["Plane-wave PAW DFT, with one adsorbate in a periodic slab's cell. A learned potential proposed the poses, r²SCAN+rVV10 relaxed the best, and the other functionals took its lowest structure, which they relaxed again on metals and left as it was elsewhere, so another form may be lower in them. Each value is for the lowest structure found in which the adsorbate stays whole, counted from the clean slab and the free adsorbate, and is negative for binding. A member that reacted in every start, or in effect in its lowest structure, is missing. Reactions weren't searched for and no barrier was calculated, so a member with no remark on a lower product may be only metastable too. Members can also differ in their cell, as each one's coverage shows, and unlike surfaces in their slab's thickness and in how fully they're ended."], "members": [{"member": "MoF6", "note": "0.6 per nm²; Mo bonded to the surface's Si at 2.42 Å, with 2 Mo–F bonds much stretched, with 5 Si–Ti and 3 Si–Si bonds of the slab opened; counted from a metastable form of the clean slab; the search also met a lower product of a reaction, at -7.18 eV in r²SCAN+rVV10; its class is unchecked against measurements; its own record has a doubt", "r²SCAN+rVV10": -4.54, "rev-vdW-DF2": -3.86, "optB88-vdW": -4.41}, {"member": "WF6", "note": "0.6 per nm²; W bonded to the surface's Ti at 2.75 Å; counted from a metastable form of the clean slab; the search also met a lower product of a reaction, at -5.18 eV in r²SCAN+rVV10; its class is unchecked against measurements", "r²SCAN+rVV10": -3.15, "rev-vdW-DF2": -2.84, "optB88-vdW": -2.98}], "agreement": {"margin": 0.05, "all methods": {"on_each_member's_sign": {"agree": 2, "disagree": 0}, "on_each_pair's_order": {"agree": 1, "disagree": 0}}, "rev-vdW-DF2 against r²SCAN+rVV10": {"on_each_member's_sign": {"agree": 2, "disagree": 0}, "on_each_pair's_order": {"agree": 1, "disagree": 0}, "mean_difference": 0.495, "mean_absolute_difference_as_percent_of_the_mean_size": 12.9, "mean_absolute_difference_in_changes_between_members_as_percent_of_their_mean_size": 26.6}, "optB88-vdW against r²SCAN+rVV10": {"on_each_member's_sign": {"agree": 2, "disagree": 0}, "on_each_pair's_order": {"agree": 1, "disagree": 0}, "mean_difference": 0.15, "mean_absolute_difference_as_percent_of_the_mean_size": 3.9, "mean_absolute_difference_in_changes_between_members_as_percent_of_their_mean_size": 2.9}}}]}